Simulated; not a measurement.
{"series": "Adsorption of the radicals CH3, NH2, OH and F on bare monoclinic ZrO₂(-111)", "what_changes": "the element", "about": "These values are gathered from the members' own records, and the series may have further members that aren't given here. A pair of members is compared in the methods that have both. The methods disagree on it if two put it in opposite orders, each by more than any stated margin, and it's otherwise too close to tell if one is within that margin. Signs are counted likewise. A percentage is null where the mean size is within the margin. Agreement between methods doesn't show that they're right.", "quantities": [{"quantity": "adsorption energy, in eV", "methods_and_checks": ["Plane-wave PAW DFT, with one adsorbate in a periodic slab's cell. A learned potential proposed the poses, r²SCAN+rVV10 relaxed the best, and the other functionals took its lowest structure, which they relaxed again on metals and left as it was elsewhere, so another form may be lower in them. Each value is for the lowest structure found in which the adsorbate stays whole, counted from the clean slab and the free adsorbate, and is negative for binding. A member that reacted in every start, or in effect in its lowest structure, is missing. Reactions weren't searched for and no barrier was calculated, so a member with no remark on a lower product may be only metastable too. Members can also differ in their cell, as each one's coverage shows, and unlike surfaces in their slab's thickness and in how fully they're ended."], "members": [{"member": "CH3", "note": "0.8 per nm²; C bonded to the surface's Zr at 2.79 Å; its class is unchecked against measurements", "r²SCAN+rVV10": -0.48, "rev-vdW-DF2": -0.45, "RPBE-D3": -0.42, "HSE06-D3": -0.48, "ωB97M-V": -0.48}, {"member": "NH2", "note": "0.8 per nm²; N bonded to the surface's Zr at 2.31 Å, hydrogen-bonded; its class is unchecked against measurements", "r²SCAN+rVV10": -1.25, "rev-vdW-DF2": -1.24, "RPBE-D3": -1.08, "HSE06-D3": -1.17, "ωB97M-V": -1.18}, {"member": "OH", "note": "0.8 per nm²; O bonded to the surface's Zr at 2.17 Å; its class is unchecked against measurements", "r²SCAN+rVV10": -1.9, "rev-vdW-DF2": -1.87, "RPBE-D3": -1.55, "HSE06-D3": -1.66, "ωB97M-V": -1.81}, {"member": "F", "note": "0.8 per nm²; F bonded to the surface's Zr at 2.06 Å; its class is unchecked against measurements", "r²SCAN+rVV10": -3.14, "rev-vdW-DF2": -3.12, "RPBE-D3": -2.74, "HSE06-D3": -2.78, "ωB97M-V": -2.97}], "agreement": {"margin": 0.05, "all methods": {"on_each_member's_sign": {"agree": 4, "disagree": 0}, "on_each_pair's_order": {"agree": 6, "disagree": 0}}, "rev-vdW-DF2 against r²SCAN+rVV10": {"on_each_member's_sign": {"agree": 4, "disagree": 0}, "on_each_pair's_order": {"agree": 6, "disagree": 0}, "mean_difference": 0.0225, "mean_absolute_difference_as_percent_of_the_mean_size": 1.3, "mean_absolute_difference_in_changes_between_members_as_percent_of_their_mean_size": 0.8}, "RPBE-D3 against r²SCAN+rVV10": {"on_each_member's_sign": {"agree": 4, "disagree": 0}, "on_each_pair's_order": {"agree": 6, "disagree": 0}, "mean_difference": 0.245, "mean_absolute_difference_as_percent_of_the_mean_size": 14.5, "mean_absolute_difference_in_changes_between_members_as_percent_of_their_mean_size": 13.9}, "HSE06-D3 against r²SCAN+rVV10": {"on_each_member's_sign": {"agree": 4, "disagree": 0}, "on_each_pair's_order": {"agree": 6, "disagree": 0}, "mean_difference": 0.17, "mean_absolute_difference_as_percent_of_the_mean_size": 10.0, "mean_absolute_difference_in_changes_between_members_as_percent_of_their_mean_size": 14.4}, "ωB97M-V against r²SCAN+rVV10": {"on_each_member's_sign": {"agree": 4, "disagree": 0}, "on_each_pair's_order": {"agree": 6, "disagree": 0}, "mean_difference": 0.0825, "mean_absolute_difference_as_percent_of_the_mean_size": 4.9, "mean_absolute_difference_in_changes_between_members_as_percent_of_their_mean_size": 6.1}}}]}